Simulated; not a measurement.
{"series": "Ordered monolayers: R–PO(OH)₂ → RPO₃H* + ½ H₂; bare Nb(110); 5.21 molecules per nm²", "what_changes": "the tail", "about": "These values are gathered from the members' own records, and the series may have further members that aren't given here. A pair of members is compared in the methods that have both. The methods disagree on it if two put it in opposite orders, each by more than any stated margin, and it's otherwise too close to tell if one is within that margin. Signs are counted likewise. A percentage is null where the mean size is within the margin. Agreement between methods doesn't show that they're right.", "quantities": [{"quantity": "the energy of the equation, per molecule, in eV", "methods_and_checks": ["Plane-wave PAW DFT in VASP 6.6.1, at 0 K with no vibrations. rev-vdW-DF2 relaxed the structures, and r²SCAN+rVV10, optB88-vdW and BEEF-vdW are single points on those. These calculations missed our marks against measured monolayers, as their changes of work function are off by 69 to 87%, mostly too negative, and their energies are unchecked. A second, harder search of 55 random layers found a packing over 0.1 eV lower for 3 of them, by up to 0.3 eV (16%). It moved their changes of work function, which depend strongly on the packing, by about 0.14 eV (12%) on average, and by up to 1.6 eV."], "members": [{"member": "R = butyl", "rev-vdW-DF2": -3.19, "r²SCAN+rVV10": -3.45, "optB88-vdW": -3.46, "BEEF-vdW": -2.6}, {"member": "R = phenyl", "note": "This layer is overcrowded: in rev-vdW-DF2 that of 4.34 per nm², at -3.59 eV a molecule, is lower even per area. Another packing fell 0.71 eV a molecule lower in rev-vdW-DF2, as an acidic H went to a metal atom, or came free, so this layer may not last.", "rev-vdW-DF2": -2.81, "r²SCAN+rVV10": -3.09, "optB88-vdW": -3.07, "BEEF-vdW": -1.99}, {"member": "R = octyl", "rev-vdW-DF2": -3.54, "r²SCAN+rVV10": -3.8, "optB88-vdW": -3.94, "BEEF-vdW": -2.88}, {"member": "R = dodecyl", "rev-vdW-DF2": -3.94, "r²SCAN+rVV10": -4.2, "optB88-vdW": -4.5, "BEEF-vdW": -3.17}, {"member": "R = octadecyl", "rev-vdW-DF2": -4.48, "r²SCAN+rVV10": -4.75, "optB88-vdW": -5.25, "BEEF-vdW": -3.58}], "agreement": {"margin": 0.1, "all methods": {"on_each_member's_sign": {"agree": 5, "disagree": 0}, "on_each_pair's_order": {"agree": 10, "disagree": 0}}, "r²SCAN+rVV10 against rev-vdW-DF2": {"on_each_member's_sign": {"agree": 5, "disagree": 0}, "on_each_pair's_order": {"agree": 10, "disagree": 0}, "mean_difference": -0.266, "mean_absolute_difference_as_percent_of_the_mean_size": 7.4, "mean_absolute_difference_in_changes_between_members_as_percent_of_their_mean_size": 1.2}, "optB88-vdW against rev-vdW-DF2": {"on_each_member's_sign": {"agree": 5, "disagree": 0}, "on_each_pair's_order": {"agree": 10, "disagree": 0}, "mean_difference": -0.452, "mean_absolute_difference_as_percent_of_the_mean_size": 12.6, "mean_absolute_difference_in_changes_between_members_as_percent_of_their_mean_size": 32.0}, "BEEF-vdW against rev-vdW-DF2": {"on_each_member's_sign": {"agree": 5, "disagree": 0}, "on_each_pair's_order": {"agree": 10, "disagree": 0}, "mean_difference": 0.748, "mean_absolute_difference_as_percent_of_the_mean_size": 20.8, "mean_absolute_difference_in_changes_between_members_as_percent_of_their_mean_size": 19.1}}}, {"quantity": "the change of work function, in eV", "methods_and_checks": ["Plane-wave PAW DFT in VASP 6.6.1, at 0 K with no vibrations. rev-vdW-DF2 relaxed the structures, and r²SCAN+rVV10, optB88-vdW and BEEF-vdW are single points on those. These calculations missed our marks against measured monolayers, as their changes of work function are off by 69 to 87%, mostly too negative, and their energies are unchecked. A second, harder search of 55 random layers found a packing over 0.1 eV lower for 3 of them, by up to 0.3 eV (16%). It moved their changes of work function, which depend strongly on the packing, by about 0.14 eV (12%) on average, and by up to 1.6 eV."], "members": [{"member": "R = butyl", "rev-vdW-DF2": -2.53, "r²SCAN+rVV10": -2.73, "optB88-vdW": -2.5, "BEEF-vdW": -2.41}, {"member": "R = phenyl", "note": "This layer is overcrowded: in rev-vdW-DF2 that of 4.34 per nm², at -3.59 eV a molecule, is lower even per area. Another packing fell 0.71 eV a molecule lower in rev-vdW-DF2, as an acidic H went to a metal atom, or came free, so this layer may not last.", "rev-vdW-DF2": -2.65, "r²SCAN+rVV10": -2.88, "optB88-vdW": -2.62, "BEEF-vdW": -2.54}, {"member": "R = octyl", "rev-vdW-DF2": -2.52, "r²SCAN+rVV10": -2.72, "optB88-vdW": -2.49, "BEEF-vdW": -2.41}, {"member": "R = dodecyl", "rev-vdW-DF2": -2.38, "r²SCAN+rVV10": -2.58, "optB88-vdW": -2.35, "BEEF-vdW": -2.27}, {"member": "R = octadecyl", "rev-vdW-DF2": -2.39, "r²SCAN+rVV10": -2.58, "optB88-vdW": -2.37, "BEEF-vdW": -2.28}], "agreement": {"margin": 0.3, "all methods": {"on_each_member's_sign": {"agree": 5, "disagree": 0}, "on_each_pair's_order": {"agree": 0, "disagree": 0, "too_close_to_tell": 10}}, "r²SCAN+rVV10 against rev-vdW-DF2": {"on_each_member's_sign": {"agree": 5, "disagree": 0}, "on_each_pair's_order": {"agree": 0, "disagree": 0, "too_close_to_tell": 10}, "mean_difference": -0.204, "mean_absolute_difference_as_percent_of_the_mean_size": 8.2, "mean_absolute_difference_in_changes_between_members_as_percent_of_their_mean_size": null}, "optB88-vdW against rev-vdW-DF2": {"on_each_member's_sign": {"agree": 5, "disagree": 0}, "on_each_pair's_order": {"agree": 0, "disagree": 0, "too_close_to_tell": 10}, "mean_difference": 0.028, "mean_absolute_difference_as_percent_of_the_mean_size": 1.1, "mean_absolute_difference_in_changes_between_members_as_percent_of_their_mean_size": null}, "BEEF-vdW against rev-vdW-DF2": {"on_each_member's_sign": {"agree": 5, "disagree": 0}, "on_each_pair's_order": {"agree": 0, "disagree": 0, "too_close_to_tell": 10}, "mean_difference": 0.112, "mean_absolute_difference_as_percent_of_the_mean_size": 4.5, "mean_absolute_difference_in_changes_between_members_as_percent_of_their_mean_size": null}}}]}